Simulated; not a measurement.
{"formula": "FrLiMnSe2", "space_group": "I-4m2", "property": "altermagnetism and spin splitting", "method": {"name": "r²SCAN+rVV10", "program": "dft", "known_error": "Its classing of a given order agreed with a second analysis for all 137 antiferromagnets in our tests, so it is as sure as the calculated order and structure."}, "notes": ["In the calculated order, spins are opposed in all of the Mn–Mn pairs at 4.29 Å and in none at 6.07 Å. The real crystal's pattern can be another.", "The values leave out spin–orbit coupling.", "The remaining notes are on the crystal's structure and ground state.", "Nearly all the compounds of Fr from which the hull is built are copies of like elements' compounds, so a missing competing phase is likelier than usual.", "Without a U, the gap in r²SCAN+rVV10 of a compound with moments on an open d shell can be several times too narrow.", "r²SCAN+rVV10 can choose the wrong magnetic order, or give one to a crystal that really has none."], "structure": {"cell": {"a": 4.291, "c": 14.673}, "sites": [["Fr", "2a", 0, 0, 0], ["Li", "2c", 0, 0.5, 0.25], ["Mn", "2d", 0, 0.5, 0.75], ["Se", "4e", 0, 0, 0.344]], "relaxed_in": "r²SCAN+rVV10", "starting_structure": "a guess, made by putting other elements into another crystal's structure, with its cell estimated from like compounds, by learned potentials and a fit to DFT's volumes"}, "values": {"is_altermagnet": false, "largest_spin_moment_within_a_sphere_μB": 4.21}, "ground_state": {"method": "r²SCAN+rVV10", "program": "dft", "energy_above_hull_meV_per_atom": 0, "magnetic_order": "antiferromagnetic"}, "notes_on_the_results": {"notes": ["It isn't an altermagnet, since a translation takes one spin's atoms to the other's, which makes the two spins' bands the same at every k-point. None of the orders that were searched is one."]}}